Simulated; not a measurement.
{"material": "Cmcm ZrSi₂(001) on F-43m ScPtSb(110)", "family": "metals on semiconductors and insulators", "design": {"substrate": "ScPtSb", "film": "ZrSi2", "fit": 1}, "method": "One abrupt interface between two stoichiometric slabs in vacuum, at 0 K, with the film strained to the substrate. Indices are on the axes of each space group's standard setting. Each crystal was relaxed beforehand in r²SCAN+rVV10 in VASP. The learned potential PET-MAD ranked its faces and endings, and with D3 chose the arrangement, and but for magnetic metals and some other magnets set the film's thinning and inner displacements and each slab's far face, which DFT holds as they are. r²SCAN+rVV10 in our DFT code (PAW, 480 eV, dipole correction) relaxed up to 6 Å on each side of the interface, and the same atoms of each slab alone, for up to three pairs of endings. The values are those of the pair with the highest work of separation less the cost of its two cuts, which is the potential's less what the bare slabs gain in DFT. Band edges are those of the unstrained bulk crystals in HSE06, plus any spin–orbit shift from r²SCAN in VASP, lined up by the atoms' potentials in each slab's middle, and followed to the interface along any field there.", "check_against_measurements": {"summary": "The barriers were compared with published measurements on 249 pairs, whatever face was measured and with a pair's two barriers related by its measured gap, and were 0.45 eV off for electrons and 0.53 for holes (root mean square), with the largest misses on wide gaps. Their differences between two substrates under one metal beat predicting none, though for electrons only narrowly without the gaps of over 5 eV, but those between two metals on one substrate didn't: they were 0.44 eV off against 0.38, though 70% of those measured at 0.2 eV or more had the right sign. The works were compared with those of 62 pairs, mostly from liquid drops on ceramics or glass and then raised by 28% (the median by which the solid metals' calculated surface energies exceed their liquids' measured surface tensions), and were 0.76 J/m² too high on average, most of all on nitrides, SiC and diamond, and their differences were worse than predicting none (1.04 against 0.54 J/m²). The dipole is unchecked. Where two metals' barriers were calculated to differ by 0.65 eV or more, the measured difference was typically a third of that, so a ranking of metals is the calculation's, and may not hold in real contacts. The 25 electron barriers that were calculated at 0.6 eV or less, with 1.5 eV or more for holes, were 0.5 eV too low on average. About a fifth of the library was added after this comparison: most of its magnets, ordered alloys and semimetals, every crystal of over 24 atoms, and those with Pr, Nd or a noble gas. Eleven electron barriers with those metals, seven of them Cr's, were then 0.77 eV off, or 0.43 without Cr on BN, which was 2.2 eV too low. Three more were stopped unfinished.", "properties": {"electron barrier": {"bar": "missed, with an error in a change of substrate of 0.63 eV, against a bar of 0.40 and 1.31 for predicting no change", "least_change_taken_as_resolved": "0.65 eV"}, "hole barrier": {"bar": "missed, with an error in a change of substrate of 0.80 eV, against a bar of 0.40 and 1.71 for predicting no change", "least_change_taken_as_resolved": "0.8 eV"}}, "failed": {"a barrier's change between two metals on one substrate": "an error of 0.44 eV, against a bar of 0.40 and 0.38 for predicting no change", "work of separation": "an error in a change of 1.04 J/m², against a bar of 0.45 and 0.54 for predicting no change"}}, "known_limit": "Against measurements of liquid metals on crystals with a gap, this method's works of separation did worse than predicting no change. They are those of ideal, clean faces, and can be many times the measured ones, above all on diamond, SiC and nitrides. Our DFT code often warns that a k-mesh, which is shifted off Γ, lacks the crystal's symmetry. For 107 bulk crystals with that warning, the HSE06 gaps were within 0.1 eV of VASP's. Its effect on the slabs is untested.", "warnings": ["Nothing tests how far the two crystals would react in time, or whether this interface could be grown. Other faces, endings or oxygen contents can give very different values."], "caution": "Some of these results are doubtful; see the notes after them.", "substrate": {"formula": "ScPtSb", "space_group": "F-43m", "lattice_lengths_A": [6.338, 6.338, 6.338], "face": "(110)", "cells_in_the_ending": 1, "outer_planes_before_relaxing": "ScPtSb, ScPtSb at 2.2 Å", "on_the_relaxed_bare_face": "each element's outermost atom lies at a depth of 0.0 Å for Sb, 0.3 Å for Sc and 0.4 Å for Pt", "hse06_gap_eV": 0.78, "r2scan_rvv10_gap_without_spin_orbit_coupling_eV": 0.75, "spin_orbit_coupling_included": true, "bare_ionisation_energy_eV": 4.01, "bare_electron_affinity_eV": 3.23}, "film": {"formula": "ZrSi2", "space_group": "Cmcm", "lattice_lengths_A": [3.682, 14.811, 3.664], "face": "(001)", "cells_in_the_ending": 1, "outer_planes_before_relaxing": "ZrSi₂, ZrSi₂ at 1.8 Å", "on_the_relaxed_bare_face": "each element's outermost atom lies at a depth of 0.0 Å for Si and 0.2 Å for Zr", "note": "The lattice lengths are the unstrained crystal's, and the bare levels the strained film's.", "bare_work_function_eV": 4.44}, "fit": "5 cells of ZrSi₂(001) on 5 of ScPtSb(110), with [1-10] along [1-1-2], in 142.0 Å² and 255 atoms; the film is strained by +4.0% and +0.2% in the plane and −1.2% along its normal", "values": {"electron_barrier_eV": 0.72, "hole_barrier_eV": 0.06, "work_of_separation_J_per_m2": 1.99, "shortest_distance_across_A": 2.38, "interface_dipole_eV": 0.49}, "standard_errors": {}, "definitions": {"electron_barrier_eV": "The substrate's conduction edge less the Fermi level.", "hole_barrier_eV": "The Fermi level less the substrate's valence edge.", "work_of_separation_J_per_m2": "The energy to part the interface into two relaxed slabs, with the film still strained.", "shortest_distance_across_A": "The shortest distance between an atom of the substrate and one of the film.", "interface_dipole_eV": "How far joining raises the film's levels against the substrate's, from where a common vacuum level puts them."}, "search": ["the learned potential PET-MAD, with D3's dispersion, relaxed 32 placings, and has a work of separation of 2.27 J/m² for this one", "ScPtSb ends, before relaxing and in one cell of its face, in ScPtSb, ScPtSb at 2.2 Å", "ZrSi₂ ends, before relaxing and in one cell of its face, in ZrSi₂, ZrSi₂ at 1.8 Å"], "other_endings": [], "bonding": "shortest distance across 2.38 Å (Si–Pt, the film's atom first); contacts within 1.17 times their covalent radii and 0.7 Å of both atoms' shortest: Si–Pt 4.2 per nm² at 2.38–2.63 Å, Si–Sc 6.3 per nm² at 2.65–3.03 Å, Zr–Sb 2.8 per nm² at 2.79–3.28 Å, Si–Sb 2.1 per nm² at 2.80–2.89 Å, Zr–Sc 1.4 per nm² at 2.91–3.10 Å, Zr–Pt 2.1 per nm² at 3.04–3.13 Å", "structure": {"cell_A": [[4.482, 6.338, 0.0], [-13.446, 12.677, 0.0], [0.0, 0.0, 48.0]], "symbols": "Sc Pt Sb Sc Pt Sb Sc Pt Sb Sc Pt Sb Sc Pt Sb Sc Pt Sb Sc Pt Sb Sc Pt Sb Sc Pt Sb Sc Pt Sb Sc Pt Sb Sc Pt Sb Sc Pt Sb Sc Pt Sb Sc Pt Sb Sc Pt Sb Sc Pt Sb Sc Pt Sb Sc Pt Sb Sc Pt Sb Sc Pt Sb Sc Pt Sb Sc Pt Sb Sc Pt Sb Sc Pt Sb Sc Pt Sb Sc Pt Sb Sc Pt Sb Sc Pt Sb Sc Pt Sb Sc Pt Sb Sc Pt Sb Sc Pt Sb Sc Pt Sb Sc Pt Sb Sc Pt Sb Sc Pt Sb Sc Pt Sb Sc Pt Sb Sc Pt Sb Sc Pt Sb Sc Pt Sb Sc Pt Sb Sc Pt Sb Sc Pt Sb Sc Pt Sb Sc Pt Sb Sc Pt Sb Sc Pt Sb Sc Pt Sb Zr Si Si Zr Si Si Zr Si Si Zr Si Si Zr Si Si Zr Si Si Zr Si Si Zr Si Si Zr Si Si Zr Si Si Zr Si Si Zr Si Si Zr Si Si Zr Si Si Zr Si Si Zr Si Si Zr Si Si Zr Si Si Zr Si Si Zr Si Si Zr Si Si Zr Si Si Zr Si Si Zr Si Si Zr Si Si Zr Si Si Zr Si Si Zr Si Si Zr Si Si Zr Si Si Zr Si Si Zr Si Si Zr Si Si Zr Si Si Zr Si Si", "substrate_atoms": 150, "positions_from_the_learned_potential_A": [[-6.72, 15.76, 7.46], [-8.96, 14.17, 7.54], [-6.72, 12.57, 7.18], [-8.96, 12.66, 9.59], [-11.21, 11.08, 9.61], [-8.96, 15.86, 9.61], [-6.72, 15.85, 11.84], [-8.96, 14.26, 11.84], [-6.72, 12.68, 11.84], [-8.96, 12.68, 14.08], [-11.2, 11.09, 14.08], [-8.96, 15.85, 14.08], [-6.72, 15.85, 16.33], [-8.96, 14.26, 16.33], [-6.72, 12.68, 16.33], [-8.96, 12.68, 18.57], [-11.2, 11.09, 18.57], [-8.96, 15.85, 18.57], [-6.72, 15.85, 20.81], [-8.96, 14.26, 20.81], [-6.72, 12.68, 20.81], [-8.96, 12.65, 23.0], [-11.22, 11.07, 23.03], [-8.98, 15.84, 23.02], [-6.76, 15.86, 25.3], [-8.96, 14.21, 25.18], [-6.68, 12.68, 25.27], [-8.98, 12.56, 27.32], [-11.26, 11.16, 27.7], [-9.0, 15.53, 27.59], [-2.24, 9.42, 7.46], [-4.48, 7.84, 7.54], [-2.24, 6.24, 7.18], [-4.48, 6.32, 9.59], [-2.24, 11.08, 9.61], [-4.48, 9.52, 9.61], [-2.24, 9.51, 11.84], [-4.48, 7.92, 11.84], [-2.24, 6.34, 11.84], [-4.48, 6.34, 14.08], [-2.24, 11.09, 14.08], [-4.48, 9.51, 14.08], [-2.24, 9.51, 16.33], [-4.48, 7.92, 16.33], [-2.24, 6.34, 16.33], [-4.48, 6.34, 18.57], [-2.24, 11.09, 18.57], [-4.48, 9.51, 18.57], [-2.24, 9.51, 20.81], [-4.48, 7.92, 20.81], [-2.24, 6.34, 20.81], [-4.45, 6.38, 23.09], [-2.21, 11.13, 23.06], [-4.44, 9.54, 23.05], [-2.2, 9.64, 25.3], [-4.39, 8.02, 25.33], [-2.24, 6.31, 25.36], [-4.14, 6.72, 27.8], [-2.08, 11.56, 27.66], [-4.26, 9.75, 27.54], [-6.72, 9.42, 7.46], [-4.48, 14.17, 7.54], [-2.24, 12.57, 7.18], [-4.48, 12.66, 9.59], [-6.73, 11.08, 9.61], [-8.96, 9.52, 9.61], [-6.72, 9.51, 11.84], [-4.48, 14.26, 11.84], [-2.24, 12.68, 11.84], [-4.48, 12.68, 14.08], [-6.72, 11.09, 14.08], [-8.96, 9.51, 14.08], [-6.72, 9.51, 16.33], [-4.48, 14.26, 16.33], [-2.24, 12.68, 16.33], [-4.48, 12.68, 18.57], [-6.72, 11.09, 18.57], [-8.96, 9.51, 18.57], [-6.72, 9.51, 20.81], [-4.48, 14.26, 20.81], [-2.24, 12.68, 20.81], [-4.45, 12.7, 23.03], [-6.69, 11.1, 23.04], [-8.95, 9.55, 23.0], [-6.66, 9.58, 25.32], [-4.47, 14.36, 25.18], [-6.64, 6.47, 25.27], [-4.49, 12.93, 27.37], [-6.61, 11.17, 27.74], [-8.93, 9.59, 27.43], [-11.2, 15.76, 7.46], [0.0, 1.5, 7.54], [-11.2, 12.57, 7.18], [-8.96, 19.0, 9.59], [2.24, 4.74, 9.61], [0.0, 3.18, 9.61], [2.24, 3.17, 11.84], [0.0, 1.58, 11.84], [-11.2, 12.68, 11.84], [0.0, 0.0, 14.08], [2.24, 4.75, 14.08], [0.0, 3.17, 14.08], [2.24, 3.17, 16.33], [0.0, 1.58, 16.33], [-11.2, 12.68, 16.33], [0.0, 0.0, 18.57], [2.24, 4.75, 18.57], [0.0, 3.17, 18.57], [2.24, 3.17, 20.81], [0.0, 1.58, 20.81], [-11.2, 12.68, 20.81], [-9.0, 18.96, 23.0], [2.2, 4.72, 23.04], [-0.03, 3.14, 23.03], [-11.23, 15.72, 25.22], [-0.07, 1.45, 25.18], [-11.25, 12.61, 25.26], [4.33, 6.22, 27.5], [2.21, 4.52, 27.48], [-0.02, 3.0, 27.38], [-2.24, 3.08, 7.46], [0.0, 7.84, 7.54], [2.24, 6.24, 7.18], [0.0, 6.32, 9.59], [-2.24, 4.74, 9.61], [0.0, 9.52, 9.61], [-2.24, 3.17, 11.84], [-0.0, 7.92, 11.84], [2.24, 6.34, 11.84], [0.0, 6.34, 14.08], [-2.24, 4.75, 14.08], [0.0, 9.51, 14.08], [-2.24, 3.17, 16.33], [0.0, 7.92, 16.33], [2.24, 6.34, 16.33], [0.0, 6.34, 18.57], [-2.24, 4.75, 18.57], [0.0, 9.51, 18.57], [-2.24, 3.17, 20.81], [0.0, 7.92, 20.81], [2.24, 6.34, 20.81], [-0.02, 6.32, 23.08], [-2.26, 4.76, 23.07], [-0.0, 9.49, 23.07], [-2.27, 3.11, 25.26], [-0.02, 7.84, 25.35], [2.18, 6.22, 25.33], [0.02, 6.22, 27.8], [-2.26, 4.66, 27.56], [-0.08, 9.57, 27.38], [-7.58, 13.11, 40.56], [-5.07, 14.38, 40.82], [-10.1, 11.81, 40.48], [-6.45, 16.0, 38.93], [-9.09, 14.49, 38.83], [-8.37, 11.06, 38.88], [-7.58, 13.07, 37.02], [-4.91, 14.68, 37.05], [-10.14, 11.69, 37.01], [-6.44, 16.03, 35.23], [-9.09, 14.46, 35.23], [-8.37, 11.06, 35.23], [-7.61, 13.1, 33.43], [-4.91, 14.68, 33.45], [-10.12, 11.72, 33.46], [-6.41, 16.04, 31.63], [-9.03, 14.66, 31.47], [-8.39, 11.08, 31.59], [-7.46, 13.16, 29.94], [-4.98, 14.46, 29.68], [-10.09, 11.87, 29.85], [-3.99, 11.84, 40.56], [-5.97, 6.78, 40.82], [-6.51, 10.54, 40.48], [-7.35, 8.39, 38.93], [-5.5, 13.22, 38.83], [-4.78, 9.79, 38.88], [-4.0, 11.8, 37.02], [-5.81, 7.07, 37.05], [-6.55, 10.42, 37.01], [-7.33, 8.42, 35.23], [-5.51, 13.19, 35.23], [-4.78, 9.79, 35.23], [-4.0, 11.78, 33.45], [-5.82, 7.06, 33.42], [-6.58, 10.43, 33.45], [-7.39, 8.37, 31.61], [-5.51, 13.21, 31.7], [-4.81, 9.7, 31.62], [-4.09, 11.74, 29.99], [-6.18, 6.79, 29.58], [-6.62, 10.5, 30.02], [-0.41, 10.58, 40.56], [-2.38, 5.51, 40.82], [-2.93, 9.27, 40.48], [-3.77, 7.12, 38.93], [-1.92, 11.95, 38.83], [-1.2, 8.52, 38.88], [-0.41, 10.54, 37.02], [-2.22, 5.8, 37.05], [-2.96, 9.16, 37.01], [-3.75, 7.15, 35.23], [-1.92, 11.92, 35.23], [-1.2, 8.52, 35.23], [-0.42, 10.53, 33.44], [-2.23, 5.79, 33.42], [-2.98, 9.13, 33.43], [-3.81, 7.06, 31.57], [-1.95, 11.95, 31.65], [-1.16, 8.47, 31.62], [-0.45, 10.52, 29.98], [-2.26, 5.66, 29.73], [-3.04, 9.11, 29.94], [-1.3, 2.97, 40.56], [1.21, 4.24, 40.82], [0.66, 8.01, 40.48], [-0.18, 5.86, 38.93], [-2.81, 4.34, 38.83], [2.39, 7.25, 38.88], [-1.31, 2.93, 37.02], [1.36, 4.54, 37.05], [0.62, 7.89, 37.01], [-0.16, 5.88, 35.23], [-2.82, 4.32, 35.23], [2.39, 7.26, 35.23], [-1.28, 2.95, 33.44], [1.36, 4.51, 33.42], [0.61, 7.91, 33.45], [-0.16, 5.85, 31.58], [-2.81, 4.32, 31.63], [2.4, 7.25, 31.67], [-1.34, 2.92, 29.9], [1.53, 4.6, 29.77], [0.69, 7.93, 29.94], [-11.16, 14.38, 40.56], [-8.65, 15.65, 40.82], [-0.24, 0.4, 40.48], [-10.04, 17.27, 38.93], [0.77, 3.08, 38.83], [-11.95, 12.32, 38.88], [-11.17, 14.34, 37.02], [-8.5, 15.95, 37.05], [-0.28, 0.28, 37.01], [-10.02, 17.29, 35.23], [0.77, 3.05, 35.23], [-11.95, 12.33, 35.23], [-11.12, 14.4, 33.44], [-8.49, 15.89, 33.42], [-0.25, 0.34, 33.48], [-9.96, 17.32, 31.7], [0.81, 3.09, 31.54], [-11.82, 12.45, 31.68], [-11.15, 14.45, 29.75], [-8.01, 17.21, 29.71], [-0.16, 0.44, 30.14]], "relaxed_positions_A": [[-6.72, 15.76, 7.46], [-8.96, 14.17, 7.54], [-6.72, 12.57, 7.18], [-8.96, 12.66, 9.59], [-11.21, 11.08, 9.61], [-8.96, 15.86, 9.61], [-6.72, 15.85, 11.84], [-8.96, 14.26, 11.84], [-6.72, 12.68, 11.84], [-8.96, 12.68, 14.08], [-11.2, 11.09, 14.08], [-8.96, 15.85, 14.08], [-6.72, 15.85, 16.33], [-8.96, 14.26, 16.33], [-6.72, 12.68, 16.33], [-8.96, 12.68, 18.57], [-11.2, 11.09, 18.57], [-8.96, 15.85, 18.57], [-6.72, 15.85, 20.81], [-8.96, 14.26, 20.81], [-6.72, 12.68, 20.81], [-8.97, 12.65, 23.02], [-11.22, 11.07, 23.04], [-8.97, 15.83, 23.03], [-6.76, 15.86, 25.3], [-8.96, 14.2, 25.18], [-6.68, 12.68, 25.29], [-8.99, 12.54, 27.34], [-11.31, 11.18, 27.63], [-9.01, 15.57, 27.58], [-2.24, 9.42, 7.46], [-4.48, 7.84, 7.54], [-2.24, 6.24, 7.18], [-4.48, 6.32, 9.59], [-2.24, 11.08, 9.61], [-4.48, 9.52, 9.61], [-2.24, 9.51, 11.84], [-4.48, 7.92, 11.84], [-2.24, 6.34, 11.84], [-4.48, 6.34, 14.08], [-2.24, 11.09, 14.08], [-4.48, 9.51, 14.08], [-2.24, 9.51, 16.33], [-4.48, 7.92, 16.33], [-2.24, 6.34, 16.33], [-4.48, 6.34, 18.57], [-2.24, 11.09, 18.57], [-4.48, 9.51, 18.57], [-2.24, 9.51, 20.81], [-4.48, 7.92, 20.81], [-2.24, 6.34, 20.81], [-4.45, 6.38, 23.08], [-2.21, 11.13, 23.05], [-4.45, 9.54, 23.04], [-2.2, 9.63, 25.31], [-4.38, 8.02, 25.29], [-2.22, 6.31, 25.36], [-4.15, 6.73, 27.81], [-2.07, 11.6, 27.67], [-4.25, 9.75, 27.53], [-6.72, 9.42, 7.46], [-4.48, 14.17, 7.54], [-2.24, 12.57, 7.18], [-4.48, 12.66, 9.59], [-6.73, 11.08, 9.61], [-8.96, 9.52, 9.61], [-6.72, 9.51, 11.84], [-4.48, 14.26, 11.84], [-2.24, 12.68, 11.84], [-4.48, 12.68, 14.08], [-6.72, 11.09, 14.08], [-8.96, 9.51, 14.08], [-6.72, 9.51, 16.33], [-4.48, 14.26, 16.33], [-2.24, 12.68, 16.33], [-4.48, 12.68, 18.57], [-6.72, 11.09, 18.57], [-8.96, 9.51, 18.57], [-6.72, 9.51, 20.81], [-4.48, 14.26, 20.81], [-2.24, 12.68, 20.81], [-4.45, 12.7, 23.04], [-6.69, 11.1, 23.05], [-8.95, 9.54, 23.01], [-6.66, 9.56, 25.33], [-4.46, 14.34, 25.19], [-6.63, 6.45, 25.29], [-4.46, 12.97, 27.44], [-6.59, 11.21, 27.71], [-8.94, 9.6, 27.42], [-11.2, 15.76, 7.46], [0.0, 1.5, 7.54], [-11.2, 12.57, 7.18], [-8.96, 19.0, 9.59], [2.24, 4.74, 9.61], [0.0, 3.18, 9.61], [2.24, 3.17, 11.84], [0.0, 1.58, 11.84], [-11.2, 12.68, 11.84], [0.0, 0.0, 14.08], [2.24, 4.75, 14.08], [0.0, 3.17, 14.08], [2.24, 3.17, 16.33], [0.0, 1.58, 16.33], [-11.2, 12.68, 16.33], [0.0, 0.0, 18.57], [2.24, 4.75, 18.57], [0.0, 3.17, 18.57], [2.24, 3.17, 20.81], [0.0, 1.58, 20.81], [-11.2, 12.68, 20.81], [-9.0, 18.96, 23.01], [2.21, 4.72, 23.04], [-0.03, 3.14, 23.03], [-11.24, 15.74, 25.21], [-0.08, 1.46, 25.17], [-11.27, 12.63, 25.28], [4.29, 6.25, 27.56], [2.2, 4.52, 27.47], [-0.05, 3.03, 27.35], [-2.24, 3.08, 7.46], [0.0, 7.84, 7.54], [2.24, 6.24, 7.18], [0.0, 6.32, 9.59], [-2.24, 4.74, 9.61], [0.0, 9.52, 9.61], [-2.24, 3.17, 11.84], [0.0, 7.92, 11.84], [2.24, 6.34, 11.84], [0.0, 6.34, 14.08], [-2.24, 4.75, 14.08], [0.0, 9.51, 14.08], [-2.24, 3.17, 16.33], [0.0, 7.92, 16.33], [2.24, 6.34, 16.33], [0.0, 6.34, 18.57], [-2.24, 4.75, 18.57], [0.0, 9.51, 18.57], [-2.24, 3.17, 20.81], [0.0, 7.92, 20.81], [2.24, 6.34, 20.81], [-0.02, 6.32, 23.07], [-2.26, 4.76, 23.06], [-0.01, 9.49, 23.06], [-2.27, 3.12, 25.26], [-0.01, 7.87, 25.32], [2.17, 6.23, 25.33], [0.06, 6.24, 27.86], [-2.28, 4.73, 27.58], [-0.07, 9.6, 27.37], [-7.57, 13.11, 40.63], [-5.06, 14.38, 40.88], [-10.09, 11.81, 40.55], [-6.45, 15.99, 39.0], [-9.08, 14.48, 38.89], [-8.36, 11.05, 38.94], [-7.57, 13.07, 37.08], [-4.91, 14.67, 37.12], [-10.13, 11.69, 37.07], [-6.43, 16.02, 35.3], [-9.09, 14.46, 35.3], [-8.36, 11.05, 35.3], [-7.6, 13.1, 33.48], [-4.91, 14.66, 33.5], [-10.12, 11.73, 33.49], [-6.4, 16.05, 31.68], [-9.02, 14.66, 31.52], [-8.36, 11.06, 31.63], [-7.46, 13.13, 29.98], [-5.02, 14.47, 29.74], [-10.1, 11.86, 29.87], [-3.98, 11.84, 40.63], [-5.96, 6.77, 40.88], [-6.51, 10.54, 40.55], [-7.34, 8.39, 39.0], [-5.5, 13.21, 38.89], [-4.78, 9.78, 38.94], [-3.99, 11.8, 37.08], [-5.8, 7.07, 37.12], [-6.54, 10.42, 37.07], [-7.33, 8.42, 35.3], [-5.5, 13.19, 35.3], [-4.78, 9.79, 35.3], [-3.99, 11.78, 33.48], [-5.84, 7.04, 33.46], [-6.58, 10.42, 33.46], [-7.4, 8.37, 31.62], [-5.51, 13.2, 31.75], [-4.83, 9.69, 31.63], [-4.09, 11.74, 30.06], [-6.16, 6.76, 29.62], [-6.63, 10.48, 30.02], [-0.4, 10.57, 40.63], [-2.37, 5.5, 40.88], [-2.92, 9.27, 40.55], [-3.76, 7.12, 39.0], [-1.91, 11.95, 38.89], [-1.19, 8.52, 38.94], [-0.4, 10.53, 37.08], [-2.22, 5.8, 37.12], [-2.96, 9.15, 37.07], [-3.74, 7.15, 35.3], [-1.92, 11.92, 35.3], [-1.19, 8.52, 35.3], [-0.4, 10.53, 33.47], [-2.23, 5.77, 33.47], [-2.98, 9.13, 33.45], [-3.8, 7.06, 31.58], [-1.94, 11.92, 31.68], [-1.14, 8.45, 31.63], [-0.43, 10.5, 29.98], [-2.23, 5.7, 29.75], [-3.06, 9.13, 29.98], [-1.3, 2.97, 40.63], [1.21, 4.24, 40.88], [0.66, 8.0, 40.55], [-0.17, 5.85, 39.0], [-2.81, 4.34, 38.89], [2.4, 7.25, 38.94], [-1.3, 2.93, 37.08], [1.37, 4.53, 37.12], [0.63, 7.89, 37.07], [-0.15, 5.88, 35.3], [-2.81, 4.31, 35.3], [2.39, 7.25, 35.3], [-1.27, 2.95, 33.47], [1.36, 4.51, 33.48], [0.61, 7.9, 33.49], [-0.15, 5.86, 31.62], [-2.79, 4.34, 31.65], [2.41, 7.24, 31.7], [-1.31, 2.92, 29.93], [1.58, 4.68, 29.8], [0.73, 7.93, 29.96], [-11.16, 14.38, 40.63], [-8.65, 15.65, 40.88], [-0.23, 0.4, 40.55], [-10.03, 17.26, 39.0], [0.78, 3.07, 38.89], [-11.95, 12.32, 38.94], [-11.16, 14.34, 37.08], [-8.49, 15.94, 37.12], [-0.27, 0.28, 37.07], [-10.02, 17.29, 35.3], [0.77, 3.05, 35.3], [-11.95, 12.32, 35.3], [-11.12, 14.41, 33.47], [-8.49, 15.88, 33.47], [-0.26, 0.33, 33.53], [-9.94, 17.32, 31.73], [0.83, 3.15, 31.57], [-11.83, 12.44, 31.71], [-11.15, 14.47, 29.81], [-7.96, 17.19, 29.72], [-0.18, 0.43, 30.16]], "largest_force_eV_per_A": 0.021}, "notes_on_the_results": {"warnings": ["Alone, the slab of ScPtSb has states deep in its gap, as a face that isn't fully reconstructed does. Its bare levels, the dipole and the work may therefore be far from a real surface's, and so may the line-up where the crystals hardly bond.", "The joined cell has rearranged, moving an atom of Si in ZrSi₂ by 1.4 Å, and another search could end elsewhere."]}, "run_times": ["structure search with the learned potential PET-MAD and D3 (255 atoms): 218 s on 16 vCPUs (Intel Xeon).", "r²SCAN+rVV10 potentials and edges of a bulk crystal in our DFT code (3 atoms): 5 s on 16 vCPUs (AMD EPYC).", "HSE06 band edges of a bulk crystal in our DFT code (3 atoms): 10 s on 16 vCPUs (AMD EPYC).", "r²SCAN+rVV10 relaxation of a slab in our DFT code, 3 runs (105 to 255 atoms): 99 to 1,126 s each on 16 vCPUs (AMD EPYC, Intel Xeon).", "r²SCAN+rVV10 single point of a slab in our DFT code (255 atoms): 328 s on 60 vCPUs (Intel Xeon).", "r²SCAN+rVV10 single point of a slab in our DFT code, 2 runs (105 to 150 atoms): 59 to 335 s each on 16 vCPUs (Intel Xeon)."]}